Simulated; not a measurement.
{"material": "amorphous Sb₁₃Ge₁₂As₆Se₆₉", "family": "chalcogenide glasses", "design": {"Ge": 12, "As": 6, "Sb": 13, "Si": 0, "Ga": 0, "chalcogens": {"Se": 100}}, "nominal_atomic_percent": {"Sb": 13, "Ge": 12, "As": 6, "Se": 69.0}, "method": "One small cell of this glass, which a learned potential quenched from the melt. r²SCAN-D3 in the DFT code relaxed the atoms without spin, in a cell whose volume the potential had set, and HSE06 was run on the result. A gap lies between a cell's highest filled and lowest empty levels at Γ. The gap without tail states leaves about four orbitals per hundred atoms out of each band. The formation energy is from the elements' crystals, with no correction. The quench is many orders of magnitude faster than any real melt's, and the glass has no hydrogen or pores, so a deposited film may be denser or lighter. This composition may crystallise or unmix when it is really melted. In tests r²SCAN-D3 lowered the potential's resting cells by 20 to 75 meV/atom, so the potential's structures are approximate.", "check_against_measurements": "None of these values has been checked against measurements.", "atoms_in_the_cell": {"As": 5, "Ge": 10, "Sb": 11, "Se": 57}, "shows_crystalline_order": false, "formation_energy_ev_per_atom": -0.147, "relaxation": {"converged": true, "steps": 25, "energy_change_ev": -2.392, "largest_force_left_ev_per_angstrom": 0.048}, "structure_from_the_learned_potential": {"cubic_cell_side_angstrom": 13.725, "positions_angstrom": {"As": [[12.18, 10.376, 3.011], [2.776, 12.122, 6.458], [1.466, 2.843, 2.307], [0.709, 5.367, 10.485], [12.769, 2.33, 11.034]], "Ge": [[8.573, 8.883, 10.324], [6.473, 6.395, 9.35], [13.091, 13.481, 0.605], [11.646, 1.795, 2.372], [3.641, 1.423, 5.747], [8.323, 13.372, 11.163], [1.661, 11.988, 12.75], [6.224, 3.73, 6.608], [1.138, 9.31, 10.268], [4.328, 3.017, 0.007]], "Sb": [[7.866, 3.626, 1.544], [9.624, 8.037, 2.493], [13.561, 9.017, 6.878], [9.773, 4.457, 4.826], [5.658, 10.785, 3.483], [9.07, 11.887, 4.177], [6.901, 11.224, 7.955], [10.183, 13.376, 8.149], [5.274, 13.528, 13.311], [12.881, 7.97, 12.648], [13.702, 1.016, 7.693]], "Se": [[10.497, 6.874, 5.954], [2.244, 7.628, 4.246], [9.981, 10.713, 1.851], [1.316, 9.712, 4.789], [11.475, 3.508, 9.298], [7.937, 13.303, 6.724], [12.785, 5.383, 12.223], [2.01, 8.348, 8.285], [0.403, 12.301, 6.768], [11.271, 10.436, 5.234], [6.382, 12.261, 10.379], [12.498, 8.991, 10.257], [12.784, 0.121, 10.004], [3.49, 11.284, 0.263], [5.726, 2.166, 4.901], [5.258, 3.093, 8.72], [13.054, 13.686, 2.983], [13.257, 11.221, 13.592], [8.573, 3.606, 6.98], [1.281, 3.03, 10.464], [6.909, 12.921, 2.883], [2.939, 13.358, 4.364], [9.208, 10.078, 8.375], [9.178, 9.967, 12.366], [6.041, 4.654, 13.595], [9.575, 1.785, 3.5], [12.936, 3.805, 2.462], [5.256, 5.841, 6.024], [12.224, 8.0, 2.392], [3.725, 0.232, 7.805], [11.433, 1.116, 6.407], [6.252, 8.42, 10.549], [6.952, 7.074, 7.096], [7.72, 5.387, 3.491], [4.36, 1.679, 11.749], [9.256, 7.047, 0.081], [2.556, 4.317, 3.897], [5.313, 7.419, 2.285], [9.947, 4.805, 0.434], [7.597, 9.839, 4.933], [2.268, 4.146, 0.431], [3.052, 8.053, 2.07], [6.42, 9.316, 1.429], [2.06, 3.204, 5.924], [10.221, 11.933, 11.541], [12.794, 6.746, 5.674], [11.179, 1.077, 0.124], [9.864, 6.88, 10.055], [9.083, 1.394, 9.756], [8.248, 5.199, 10.382], [7.832, 0.618, 13.264], [1.28, 0.587, 13.212], [4.474, 5.133, 9.615], [4.714, 1.354, 1.644], [12.972, 5.118, 8.549], [1.729, 8.189, 12.28], [1.976, 11.559, 10.413]]}}, "structure_relaxed_by_dft": {"cubic_cell_side_angstrom": 13.725, "positions_angstrom": {"As": [[11.969, 10.26, 3.391], [2.768, 11.958, 6.773], [1.522, 2.913, 2.113], [0.954, 5.289, 10.681], [12.469, 2.525, 10.598]], "Ge": [[8.203, 8.979, 10.449], [6.332, 6.4, 9.438], [13.643, 13.24, 0.809], [11.841, 1.711, 2.148], [3.637, 1.272, 5.844], [8.412, 13.577, 11.121], [2.224, 11.573, 13.104], [6.299, 3.655, 6.55], [1.167, 9.369, 10.392], [4.489, 3.486, 0.044]], "Sb": [[7.947, 3.639, 1.277], [8.789, 7.942, 2.727], [13.402, 9.356, 7.012], [9.853, 4.457, 4.687], [5.223, 10.519, 2.905], [8.648, 11.871, 4.0], [6.597, 11.538, 8.025], [10.188, 13.236, 8.066], [5.449, 0.287, 13.379], [12.691, 7.97, 12.563], [13.59, 1.154, 7.502]], "Se": [[10.224, 6.798, 5.996], [2.251, 7.731, 4.629], [9.926, 10.485, 1.992], [1.228, 9.837, 4.949], [12.313, 3.613, 8.275], [7.905, 13.371, 6.749], [12.631, 5.447, 11.896], [1.942, 8.421, 8.384], [0.378, 12.036, 7.197], [10.989, 10.39, 5.511], [6.371, 12.613, 10.421], [12.49, 9.37, 10.358], [12.947, 0.258, 9.854], [4.197, 10.611, 0.046], [5.748, 1.905, 5.048], [5.687, 3.069, 8.801], [13.184, 13.691, 3.098], [0.113, 10.92, 0.369], [8.638, 3.519, 6.772], [1.088, 2.907, 10.802], [6.721, 12.46, 2.215], [2.984, 13.066, 4.615], [8.649, 9.982, 8.351], [8.771, 10.281, 12.379], [6.162, 5.155, 13.627], [9.69, 1.805, 2.988], [13.028, 3.792, 2.417], [5.29, 5.747, 6.021], [12.141, 7.771, 2.974], [3.492, 0.266, 7.983], [11.328, 0.971, 6.248], [5.949, 8.347, 10.757], [6.806, 7.114, 7.166], [7.723, 5.275, 3.384], [4.464, 2.18, 11.817], [9.345, 7.112, 0.245], [2.721, 4.173, 3.793], [4.436, 6.977, 1.659], [10.1, 4.917, 0.491], [7.122, 9.983, 4.87], [2.402, 4.572, 0.557], [2.565, 8.151, 2.3], [6.401, 8.58, 1.438], [2.153, 3.157, 5.837], [10.118, 11.916, 11.42], [12.415, 6.934, 5.169], [11.89, 0.851, 13.613], [9.641, 7.079, 10.044], [9.325, 1.446, 9.638], [8.181, 5.3, 10.466], [8.03, 0.904, 13.195], [1.981, 0.19, 13.594], [4.449, 4.958, 9.439], [5.001, 1.871, 1.693], [0.099, 5.436, 8.381], [1.568, 8.144, 12.394], [2.103, 11.511, 10.695]]}}, "run_times": ["a learned potential's quench at 0.5 K/ps in LAMMPS, 4 melts to a run, 4 runs (400 atoms): 7,267 to 7,299 s each on 4 vCPUs (AMD EPYC).", "a learned potential's quench of 6 small cells in LAMMPS (83 atoms): 319 s on 4 vCPUs (AMD EPYC).", "r²SCAN-D3 relaxation, 6 runs (79 to 83 atoms): 267 to 643 s each on 16 vCPUs (AMD EPYC, Intel Xeon).", "r²SCAN-D3 single point, 6 runs (79 to 83 atoms): 8 to 34 s each on 16 vCPUs (AMD EPYC, Intel Xeon).", "HSE06 single point, 6 runs (79 to 83 atoms): 30 to 49 s each on 16 vCPUs (AMD EPYC, Intel Xeon)."]}